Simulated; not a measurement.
{"formula": "NaTl3Os2O9", "space_group": "Cmcm", "property": "altermagnetism and spin splitting", "method": {"name": "r²SCAN", "program": "dft", "known_error": "Its classing of a given order agreed with a second analysis for all 137 antiferromagnets in our tests, so it is as sure as the calculated order and structure."}, "notes": ["These values belong to the calculated collinear order, which may well not be the real one, and another order would have others.", "The values leave out spin–orbit coupling.", "The remaining notes are on the crystal's structure and ground state.", "The ground state's band edges weren't searched for again with spin–orbit coupling, so its gap with that may be too wide. The ground state's two gaps alone don't show whether spin–orbit coupling has inverted the bands.", "With spin–orbit coupling a gap in r²SCAN is usually too narrow, unless the bands are inverted, so it needn't be nearer the real one than the gap without.", "The magnetic orders were compared without spin–orbit coupling, which is strong on Os, and can change which is lowest.", "r²SCAN can choose the wrong magnetic order, or give one to a crystal that really has none."], "caution": "The crystal's structure or ground state is in some doubt; see the notes after the results.", "structure": {"cell": {"a": 6.092, "b": 10.511, "c": 14.423}, "sites": [["Na", "4a", 0, 0, 0], ["Tl", "4c", 0, 0.018, 0.25], ["Tl", "8f", 0, 0.3236, 0.6071], ["Os", "8f", 0, 0.3382, 0.1498], ["O", "4c", 0, 0.4704, 0.25], ["O", "8f", 0, 0.188, 0.0891], ["O", "8g", 0.1975, 0.2679, 0.25], ["O", "16h", 0.2287, 0.4078, 0.0934]], "relaxed_in": "r²SCAN", "starting_structure": "a guess, made by putting other elements into another crystal's structure, and relaxing or resizing it with learned potentials"}, "values": {"is_altermagnet": false, "largest_spin_moment_within_a_sphere_μB": 0.34, "best_other_order_less_best_altermagnet_meV_per_magnetic_atom": -93}, "ground_state": {"method": "r²SCAN", "program": "dft", "energy_above_hull_meV_per_atom": 18, "magnetic_order": "antiferromagnetic"}, "notes_on_the_results": {"notes": ["In the calculated order, spins are parallel out to 5.50 Å, and opposed in all of the Os–Os pairs at 5.60 Å and in all at 6.07 Å. The real crystal's pattern can be another.", "It isn't an altermagnet, since a translation takes one spin's atoms to the other's, which makes the two spins' bands the same at every k-point. Of the orders that were searched, the best altermagnet lies 93 meV per Os higher. That compares the best order of each sort on the structure and k-points of the search's rougher runs, and so leaves out what each gains by relaxing.", "The remaining notes are on the crystal's structure and ground state.", "The crystal's relaxation began in space group P6_3/mmc with 30 atoms in the primitive cell, and didn't keep that symmetry.", "Without a U, the gap in r²SCAN of a compound with moments on an open d shell can be several times too narrow."]}}